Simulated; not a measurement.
{"reaction": "MoO2F2 + HCOOH → MoO2(HCOO)F + HF", "what": "Protolysis in the gas: the HCOO of HCOOH takes the place of F on Mo, and that leaves with its H.", "abbreviations": {"HCOO": "formate"}, "about": "One reaction of two uncharged molecules in the gas. The first is a precursor for atomic layer or chemical vapour deposition, a fragment of one or the product of its earlier exchanges, and the other a co-reactant, etchant, by-product or radical that it may meet. Such reactions run where doses overlap, and are only analogues of those on a surface. The reaction was listed by rule, so the same pair may react faster in another way, and its molecules may never have been made. Each is taken as a monomer, though some, such as BH3 and many of Al's, dimerise. Formulas show which atoms are joined, and no multiple bonds.", "method": {"program": "PySCF 2.15.1, in Gaussian basis sets with density fitting. Elements beyond Kr have scalar-relativistic core potentials, and lighter ones no relativity.", "search": "The learned potential OrbMol-v2 searched each molecule's shapes, conformers and spins. It sought the path from random guesses with the bonds half made, and by drawing the free molecules together, and followed each saddle down on both sides. Isomers of one complex are taken to interconvert freely.", "structures": "The lowest few forms of each molecule and the lowest path's saddles were relaxed in ωB97X-D3(BJ), in def2-TZVP with def2-SVP on C and H. So were that path's intermediates, and the reactants' complex and the deepest one where the potential binds them by over 34 kJ/mol, in one whole spin. That functional also gave the harmonic vibrations (by finite differences), the dipoles, the Mayer bond orders and the Hirshfeld charges, whose free atoms are spherical, spin-restricted Hartree–Fock ones.", "energies": "Single points on those structures in def2-TZVPD, with no counterpoise correction. ωB97M-V is the main method, and each molecule has the spin that is lowest in it. Open shells are unrestricted, and so is a singlet saddle, pair's complex or molecule with a partly filled d shell, where ωB97X-D3(BJ) finds that lower. Those states were tested for stability only in that functional, from which the others start. The d⁰ molecules of Cr, Ru and Os were tested too, unless a doubt says otherwise, but are taken as open shells only where all four functionals prefer that by 8 kJ/mol or more, since exact exchange favours it. Other singlet molecules are restricted and untested. r²SCAN has no exact exchange, and usually puts barriers too low. Spin–orbit coupling is left out, but for the levels of free O, OH and halogen atoms, which are from separate first-order PBE0 runs in our DFT code.", "CCSD(T)": "On restricted Hartree–Fock orbitals with a frozen core, in def2-TZVPP, plus MP2's change on going to def2-QZVPP. It isn't extrapolated to a complete basis. Transition metals' outer s and p shells, and the d shells of Ga to Br and In to I, are correlated in these valence bases with no counterpoise correction, which overbinds their saddles and complexes (by up to 26 kJ/mol, or 39%, in a few tests in MP2).", "thermal_terms": "Ideal gases at 1 bar, of rigid rotors with unscaled harmonic vibrations, each in one conformer. The entropy of modes under about 100 cm⁻¹ is damped by Grimme's formula. All the methods share these terms.", "rates": "Transition-state theory from the free reactants over each saddle, with Eckart's tunnelling. That is in series with their meeting, as hard spheres 5 Å across, and with the products' parting, by detailed balance with such a meeting (or for a single product, with its falling apart at kT/h). They're forward rates, in the limit of high pressure, with any complex in a steady state. An error of 10 kJ/mol changes one eightfold at 300 °C. The shared entropies' error can be tenfold too, and isn't in the spread."}, "known_errors": ["Against measurements on small molecules, ωB97M-V missed three of our five marks. Its reaction enthalpies are off by 7 kJ/mol on average (8%) in 27 cases with no transition metal, which passed, and by 20 (24%) in 14 with one, which missed. Its 16 rates of abstraction are off threefold on average, which passed. Its 12 other rates are off twentyfold, and their changes between like cases by 106%, which missed. The worst are its only two of transition metals: Ti(NMe2)4 with NH3 is ten million times too slow, for no known reason, and Fe(CO)4 with H2, which changes spin, 20,000 times too fast. Its 20 activation energies are off by 7 kJ/mol (42%), which missed. In that order CCSD(T), which lacks that Ti case, is off by 6%, 16%, elevenfold, eightfold and 21%. Four more cases have no calculated rate. Nearly all the rates are of silanes and germanes, and none is of Mo, W, Ru, Rh or Ir, nor of an exchange between centres, a silylation, an addition to an oxo or a transfer of O.", "In 47 random cases with a rate, most of them small, a separate search from other random starts gave one over ten times higher in 1 (2%), by 300,000 times, and over ten times lower in 2.", "DFT refines only the potential's lowest saddle for a stage, unless that fails. "], "molecules": {"MoO2F2": {"spin": "singlet", "reacting_bonds": ["Mo–F 1.84 Å, order 0.82"], "charges_e": ["Mo +1.10"], "dipole_D": 0.82, "symmetry_number": 2}, "HCOOH": {"spin": "singlet", "reacting_bonds": ["H–O 0.97 Å, order 0.95"], "dipole_D": 1.52, "symmetry_number": 1}, "MoO2(HCOO)F": {"spin": "singlet", "reacting_bonds": ["Mo–O 2.14 Å, order 0.49; summed over that group's 2 donor atoms, 0.97"], "charges_e": ["Mo +1.02"], "dipole_D": 3.59, "symmetry_number": 1}, "HF": {"spin": "singlet", "reacting_bonds": ["H–F 0.93 Å, order 0.97"], "dipole_D": 1.9, "symmetry_number": 1}}, "reaction_enthalpy_at_298_K_kJ_mol": {"ωB97M-V": 16.0, "PW6B95-D3(BJ)": 16.3, "PBE0-D3(BJ)": 17.8, "r²SCAN-D4": 18.3, "CCSD(T)": -0.6, "range": "18.9 kJ/mol, 137% of their mean size", "signs": "too near zero to tell"}, "of_which_zero_point_kJ_mol": -6.6, "reaction_entropy_at_298_K_J_mol_K": -27.5, "ωB97M-V_reaction_free_energy_at_1_bar_kJ_mol": {"100 °C": 26.4, "200 °C": 29.2, "300 °C": 31.9, "400 °C": 34.5}, "paths": [{"whole_spin": "singlet", "tries": 192, "path": "The lowest that one search found. A lower one may exist.", "another_search": "Those tries were in two searches, and the other's path is 3.3 powers of ten slower at 300 °C in ωB97M-V.", "stages": [{"no_barrier": "On the potential the free products can fall together into the reactants' complex with no barrier. ωB97X-D3(BJ) single points at 19 places on that approach, from +23 to -87 kJ/mol over those molecules in their lowest spins, show none over 4 kJ/mol, though one between two of them wouldn't show, and that functional and basis tend to bind more than ωB97M-V does."}], "lowest_complexes_found": [{"what": "the reactants' complex", "enthalpy_over_the_free_reactants_at_298_K_kJ_mol": {"ωB97M-V": -60.4, "PW6B95-D3(BJ)": -57.2, "PBE0-D3(BJ)": -60.0, "r²SCAN-D4": -67.6, "range": "10.4 kJ/mol, 17% of their mean size", "signs": "agree"}, "entropy_at_298_K_J_mol_K": -164.9, "parting": ["Mo–F 1.86 Å, order 0.82", "H–O 1.00 Å, order 0.89"], "forming": ["Mo–O 2.26 Å, order 0.33", "H–F 4.01 Å, order 0.00"], "charge_on_the_first_reactants_atoms_e": -0.16}]}], "rates": {"caution": "Some of these results are doubtful; see the notes after them.", "no_saddle": "The methods enter only by the reaction's free energy, so their agreement says nothing of the rate's error.", "°C": [100, 200, 300, 400], "log10_rate_constant_cm3_per_molecule_and_s": {"ωB97M-V": [-13.0, -12.5, -12.1, -11.8], "PW6B95-D3(BJ)": [-13.0, -12.5, -12.1, -11.9], "PBE0-D3(BJ)": [-13.2, -12.7, -12.3, -12.0], "r²SCAN-D4": [-13.3, -12.7, -12.3, -12.0], "CCSD(T)": [-10.7, -10.7, -10.6, -10.6], "range": [2.6, 2.0, 1.7, 1.4]}, "ωB97M-V_log10_chance_per_collision": [-3.5, -3.1, -2.8, -2.5], "ωB97M-V_limited_at_300_°C_by": "the products' parting, so this is only a ceiling, and the need to line up can make the real rate far lower", "notes_on_the_results": {"caution": ["The other search's path has a saddle, whose enthalpy in ωB97M-V is +6 kJ/mol over the free reactants, and gives a log10 rate constant of -15.4 at 300 °C. The path here may go through as narrow a pass, whose entropy its ceiling leaves out, so the real rate may be as low as that."]}}, "doubts": ["Some of these results are doubtful; see the notes after them."], "notes_on_the_results": {"doubts": ["The other search's path has a saddle, whose enthalpy in ωB97M-V is +6 kJ/mol over the free reactants, and gives a log10 rate constant of -15.4 at 300 °C. The path here may go through as narrow a pass, whose entropy its ceiling leaves out, so the real rate may be as low as that."]}, "run_times": ["search over shapes, conformers and spins, with the learned potential OrbMol-v2, 4 runs (2 to 8 atoms): 12 to 28 s each on 4 vCPUs (AMD EPYC).", "ωB97X-D3(BJ) relaxations and vibrations, and single points in four functionals, in PySCF, 2 runs (5 to 8 atoms): 117 to 456 s each on 8 vCPUs (AMD EPYC).", "ωB97X-D3(BJ) relaxations and vibrations, and single points in four functionals, in PySCF, 2 runs (2 to 5 atoms): 10 to 63 s each on 4 vCPUs (AMD EPYC).", "search for a reaction's path, with the learned potential OrbMol-v2, 2 runs (10 atoms): 237 to 499 s each on 16 vCPUs (AMD EPYC).", "ωB97X-D3(BJ) saddle search and vibrations, and single points in four functionals, in PySCF (10 atoms): 1,143 s on 8 vCPUs (AMD EPYC).", "ωB97X-D3(BJ) relaxation of a complex, its vibrations, and single points in four functionals, in PySCF, 2 runs (10 atoms): 453 to 813 s each on 8 vCPUs (AMD EPYC).", "CCSD(T) in a triple-zeta basis, and MP2 in that and a quadruple-zeta one, in PySCF, 2 runs (8 to 10 atoms): 572 to 2,096 s each on 16 vCPUs (AMD EPYC).", "ωB97X-D3(BJ) single points along a path, in PySCF (10 atoms): 302 s on 8 vCPUs (AMD EPYC).", "CCSD(T) in a triple-zeta basis, and MP2 in that and a quadruple-zeta one, in PySCF (5 atoms): 209 s on 8 vCPUs (AMD EPYC).", "CCSD(T) in a triple-zeta basis, and MP2 in that and a quadruple-zeta one, in PySCF, 2 runs (2 to 5 atoms): 4 to 26 s each on 4 vCPUs (AMD EPYC)."]}